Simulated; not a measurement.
{"formula": "Fr2LiCmBr6", "space_group": "Fm-3m", "property": "magnetic ordering temperature, exchange couplings and magnons", "method": {"name": "r²SCAN+rVV10 fit to collinear orders' energies, with a classical Monte Carlo", "program": "The DFT code and UppASD 6.0.2", "known_error": "Our tests had too few crystals with such spins to give its error."}, "notes": ["These values belong to the calculated collinear order, which may well not be the real one, and another order would have others.", "The couplings are from the energies of collinear orders, with the relaxed crystal held. 8 runs were made, in cells of up to 40 atoms. The k-meshes have 9 to 18 points.", "The Curie–Weiss temperature is much rougher than an ordering temperature, and can have the wrong sign where couplings compete.", "With the same couplings, quantum spins S would have mean-field and Curie–Weiss temperatures (S + 1)/S times as large as these classical ones.", "The remaining notes are on the crystal's structure and ground state.", "Nearly all the compounds of Cm and Fr from which the hull is built are copies of like elements' compounds, so a missing competing phase is likelier than usual.", "The gap of a halide in r²SCAN+rVV10 is typically 25 to 35% too narrow, by our tests.", "With spin–orbit coupling a gap in r²SCAN+rVV10 is usually too narrow, so it needn't be nearer the real one than the gap without.", "r²SCAN+rVV10 can choose the wrong magnetic order, or give one to a crystal that really has none."], "caution": "Some of these results are doubtful; see the notes after them.", "structure": {"cell": {"a": 11.114}, "sites": [["Fr", "8c", 0.25, 0.25, 0.25], ["Li", "4a", 0, 0, 0], ["Cm", "4b", 0.5, 0.5, 0.5], ["Br", "24e", 0.2449, 0, 0]], "relaxed_in": "r²SCAN+rVV10", "starting_structure": "a guess, made by putting other elements into another crystal's structure, with its cell estimated from like compounds, by learned potentials and a fit to DFT's volumes"}, "values": {"curie_temperature_K": null}, "ground_state": {"method": "r²SCAN+rVV10", "program": "dft", "energy_above_hull_meV_per_atom": 0, "magnetic_order": "ferromagnetic", "kind_of_order_is_decided_in_this_method": false}, "notes_on_the_results": {"notes": ["Because of the f moments of Cm, none of the figures below is given as a value.", "They are fitted to E = −Σ J e·e over pairs of unit vectors, so a positive J favours parallel spins. There is 1 coupling, out to 7.9 Å, which takes in those of longer bonds. The fit misses the energies by 0.01 meV per spin, where those energies span 0.23 meV per spin. The spins are Cm 7.0 μB, by the orders' net moments. Spin–orbit coupling is left out, and the functional describes the f moments of Cm badly, so what follows may be far from the truth. One of the orders lies 0.22 meV per spin below the calculated order.", "The chief couplings in meV, each with the first atom's number of such neighbours: Cm–Cm −0.03 (12 at 7.86 Å).", "All of one atom's couplings add up to: Cm −0.34 meV.", "Cooled in UppASD, the model ends in a spiral or canted state, 0.23 meV per spin below this order. In that state the Cm–Cm pairs at 7.86 Å that are parallel in this order have a mean cosine of −0.33.", "In a classical Monte Carlo (UppASD) the cooled state orders at 0.15 K, against 0.44 K in mean field. That state isn't the collinear order that was calculated. In one direction its order has next to no stiffness, since its layers or chains are hardly coupled or since couplings cancel, and a lone layer or chain of such spins never quite orders. So the Monte Carlo's figure is only an estimate: the temperature at which the order spreads across the finite sample that was simulated, or across one of its layers. Whether and where the real crystal orders would depend on its anisotropy and on quantum fluctuations, which are left out. The Curie–Weiss temperature is −1.3 K for these classical spins.", "The remaining notes are on the crystal's structure and ground state.", "The magnetic order is undecided, since the lowest states are too close to rank with confidence. The spins lie 7.9 Å or more apart and hardly couple, so they would be paramagnetic at all but the lowest temperatures.", "The gap depends on the order: in r²SCAN+rVV10 and on the same k-points, another state, with opposed spins and no net moment, has a gap that is 0.06 eV wider."]}, "run_times": {"this_property": ["r²SCAN+rVV10 single point, 4 runs (20 atoms, spin-polarised): from 2.5 min to 4.5 min (both of those: 16 k-points) on 4 vCPUs (Intel Xeon), summing to 13 min.", "r²SCAN+rVV10 single point, 4 runs (40 atoms, 9 k-points, spin-polarised): 65 s to 3.2 min each on 16 vCPUs (Intel Xeon), summing to 8.3 min.", "UppASD, classical Heisenberg Monte Carlo temperature scan with the model's ground state (1 spin and 6 couplings per cell, supercells of some thousands of spins): 29 s on 16 vCPUs (AMD EPYC).", "Together these used 3.2 vCPU-hours."]}}